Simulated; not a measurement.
{"material": "Cc Cu₂GeSe₃(010) on Pnma MoO₃(100)", "family": "junctions of semiconductors and insulators", "design": {"substrate": "MoO3", "film": "Cu2GeSe3", "fit": 1}, "method": "One abrupt interface between two stoichiometric slabs in vacuum, at 0 K, with the film strained to the substrate. Indices are on the axes of each space group's standard setting. Each crystal was relaxed beforehand in r²SCAN+rVV10 in VASP. The learned potential PET-MAD ranked its faces and endings, and with D3 chose the arrangement, and but for magnetic metals and some other magnets set the film's thinning and inner displacements and each slab's far face, which DFT holds as they are. r²SCAN+rVV10 in our DFT code (PAW, 480 eV, dipole correction) relaxed up to 6 Å on each side of the interface, and the same atoms of each slab alone, for up to three pairs of endings. The values are those of the pair with the highest work of separation less the cost of its two cuts, which is the potential's less what the bare slabs gain in DFT. Band edges are those of the unstrained bulk crystals in HSE06, plus any spin–orbit shift from r²SCAN in VASP, lined up by the atoms' potentials in each slab's middle, and followed to the interface along any field there.", "check_against_measurements": {"summary": "The valence offsets were compared with published measurements on 103 pairs, whatever face was measured, and the conduction offsets on 40, many of them derived from measured gaps. They were 0.91 and 0.93 eV off (root mean square). Half of the valence offsets were within 0.38 eV, but 19 missed by over 1 eV, and the worst by 3.9 eV. Sorted afterwards, those with a face that is said to be made neutral by a partly filled plane, or with a warning of a field, did no better than predicting no change, and those with a gap of over 6 eV were about 1.2 eV off. The work and the dipole are unchecked. About a fifth of the library was added after this comparison: most of its magnets, ordered alloys and semimetals, every crystal of over 24 atoms, and those with Pr, Nd or a noble gas.", "properties": {"valence offset": {"bar": "missed, with a mean error in a change of 0.92 eV, against a bar of 0.35 and 1.76 for predicting no change", "least_change_taken_as_resolved": "0.95 eV"}, "conduction offset": {"bar": "missed, with a mean error in a change of 0.70 eV, against a bar of 0.35 and 1.42 for predicting no change", "least_change_taken_as_resolved": "0.95 eV"}}}, "known_limit": "Our DFT code often warns that a k-mesh, which is shifted off Γ, lacks the crystal's symmetry. For 107 bulk crystals with that warning, the HSE06 gaps were within 0.1 eV of VASP's. Its effect on the slabs is untested.", "warnings": ["Nothing tests how far the two crystals would react in time, or whether this interface could be grown. Other faces, endings or oxygen contents can give very different values."], "caution": "Some of these results are doubtful; see the notes after them.", "substrate": {"formula": "MoO3", "space_group": "Pnma", "lattice_lengths_A": [13.616, 3.687, 3.901], "face": "(100)", "cells_in_the_ending": 1, "outer_planes_before_relaxing": "O, MoO at 1.8 Å, O at 2.2 Å", "on_the_relaxed_bare_face": "each element's outermost atom lies at a depth of 0.0 Å for O and 1.7 Å for Mo", "hse06_gap_eV": 3.2, "r2scan_rvv10_gap_without_spin_orbit_coupling_eV": 2.25, "spin_orbit_coupling_included": true, "bare_ionisation_energy_eV": 9.53, "bare_electron_affinity_eV": 6.33}, "film": {"formula": "Cu2GeSe3", "space_group": "Cc", "lattice_lengths_A": [6.754, 11.783, 6.797], "face": "(010)", "cells_in_the_ending": 1, "outer_planes_before_relaxing": "CuGeSe₂, Cu₂Se₂ at 1.9 Å", "on_the_relaxed_bare_face": "each element's outermost atom lies at a depth of 0.0 Å for Se, 0.8 Å for Ge and 0.9 Å for Cu", "note": "The lattice lengths are the unstrained crystal's, and the bare levels the strained film's.", "hse06_gap_eV": 0.48, "r2scan_rvv10_gap_without_spin_orbit_coupling_eV": 0.08, "spin_orbit_coupling_included": true, "bare_ionisation_energy_eV": 5.32, "bare_electron_affinity_eV": 4.84}, "fit": "2 cells of Cu₂GeSe₃(010) on 6 of MoO₃(100), with [101] along [001], in 86.3 Å² and 240 atoms; the film is strained by +0.3% and −0.8% in the plane and +0.1% along its normal", "values": {"valence_offset_eV": 2.59, "conduction_offset_eV": -0.13, "work_of_separation_J_per_m2": 0.44, "shortest_distance_across_A": 1.88, "interface_dipole_eV": -1.62, "alignment": "between types I and II, as the two conduction edges are nearly level"}, "standard_errors": {"valence_offset_eV": 0.2, "conduction_offset_eV": 0.2, "interface_dipole_eV": 0.2}, "definitions": {"valence_offset_eV": "The film's valence edge less the substrate's.", "conduction_offset_eV": "The film's conduction edge less the substrate's.", "work_of_separation_J_per_m2": "The energy to part the interface into two relaxed slabs, with the film still strained.", "shortest_distance_across_A": "The shortest distance between an atom of the substrate and one of the film.", "interface_dipole_eV": "How far joining raises the film's levels against the substrate's, from where a common vacuum level puts them.", "standard_errors": "Rough allowances for tied endings, a field in a slab, charge in r²SCAN's bands or a semimetal's gap on the k-mesh. They aren't statistical, and leave out the method's own error."}, "search": ["the learned potential PET-MAD, with D3's dispersion, relaxed 32 placings, and has a work of separation of 0.52 J/m² for this one", "MoO₃ ends, before relaxing and in one cell of its face, in O, MoO at 1.8 Å, O at 2.2 Å", "Cu₂GeSe₃ ends, before relaxing and in one cell of its face, in CuGeSe₂, Cu₂Se₂ at 1.9 Å"], "other_endings": [], "bonding": "shortest distance across 1.88 Å (Ge–O, the film's atom first); contacts within 1.17 times their covalent radii and 0.7 Å of both atoms' shortest: Ge–O 2.3 per nm² at 1.88–1.91 Å, Cu–O 2.3 per nm² at 1.96–1.97 Å", "structure": {"cell_A": [[0.0, 7.803, 0.0], [-11.061, 0.0, 0.0], [0.0, 0.0, 57.6]], "symbols": "O Mo O O O O Mo O O Mo O O O O Mo O O Mo O O O O Mo O O Mo O O O O Mo O O Mo O O O O Mo O O Mo O O O O Mo O O Mo O O O O Mo O O Mo O O O O Mo O O Mo O O O O Mo O O Mo O O O O Mo O O Mo O O O O Mo O O Mo O O O O Mo O O Mo O O O O Mo O O Mo O O O O Mo O O Mo O O O O Mo O O Mo O O O O Mo O O Mo O O O O Mo O O Mo O O O O Mo O Se Se Cu Ge Cu Se Se Cu Ge Cu Se Se Se Se Cu Ge Cu Se Se Cu Ge Cu Se Se Se Se Cu Ge Cu Se Se Cu Ge Cu Se Se Se Se Cu Ge Cu Se Se Cu Ge Cu Se Se Se Se Cu Ge Cu Se Se Cu Ge Cu Se Se Se Se Cu Ge Cu Se Se Cu Ge Cu Se Se Se Se Cu Ge Cu Se Se Cu Ge Cu Se Se Se Se Cu Ge Cu Se Se Cu Ge Cu Se Se", "substrate_atoms": 144, "positions_from_the_learned_potential_A": [[-6.45, 0.11, 7.11], [-6.45, 0.28, 8.77], [-6.46, 2.02, 8.98], [-4.61, 7.79, 9.31], [-6.46, 3.9, 11.15], [-4.61, 1.88, 11.45], [-4.61, 3.61, 11.67], [-4.61, 3.77, 13.34], [-6.45, 1.82, 13.93], [-6.45, 1.65, 15.6], [-6.45, 3.82, 15.82], [-4.61, 1.95, 16.13], [-6.45, 1.95, 17.95], [-4.61, 0.08, 18.26], [-4.61, 2.25, 18.48], [-4.61, 2.08, 20.15], [-6.45, 0.13, 20.74], [-6.45, 0.3, 22.4], [-6.44, 2.03, 22.62], [-4.56, 0.01, 23.01], [-6.46, 3.9, 24.63], [-4.6, 1.88, 25.09], [-4.64, 3.6, 25.18], [-5.07, 3.83, 26.92], [-6.45, 4.01, 7.11], [-6.45, 4.18, 8.77], [-6.46, 5.92, 8.98], [-4.61, 3.89, 9.31], [-6.46, 0.0, 11.15], [-4.61, 5.78, 11.45], [-4.61, 7.51, 11.67], [-4.61, 7.67, 13.34], [-6.45, 5.72, 13.93], [-6.45, 5.55, 15.6], [-6.45, 7.72, 15.82], [-4.61, 5.85, 16.13], [-6.45, 5.85, 17.95], [-4.61, 3.98, 18.26], [-4.61, 6.15, 18.48], [-4.61, 5.99, 20.15], [-6.45, 4.04, 20.74], [-6.47, 4.2, 22.4], [-6.43, 5.93, 22.61], [-4.58, 3.89, 23.04], [-6.44, 7.79, 24.62], [-4.59, 5.76, 25.08], [-4.62, 7.48, 25.22], [-5.0, 7.71, 26.88], [-2.77, 0.11, 7.11], [-2.77, 0.28, 8.77], [-2.77, 2.02, 8.98], [-0.93, 7.79, 9.31], [-2.77, 3.9, 11.15], [-0.93, 1.88, 11.45], [-0.92, 3.61, 11.67], [-0.92, 3.77, 13.34], [-2.77, 1.82, 13.93], [-2.77, 1.65, 15.6], [-2.77, 3.82, 15.82], [-0.92, 1.95, 16.13], [-2.77, 1.95, 17.95], [-0.92, 0.08, 18.26], [-0.92, 2.25, 18.48], [-0.92, 2.08, 20.15], [-2.77, 0.13, 20.74], [-2.74, 0.28, 22.4], [-2.74, 2.02, 22.67], [-0.93, 7.78, 23.02], [-2.78, 3.89, 25.0], [-0.93, 1.87, 25.3], [-0.9, 3.6, 25.46], [-0.82, 3.79, 27.16], [-2.77, 4.01, 7.11], [-2.77, 4.18, 8.77], [-2.77, 5.92, 8.98], [-0.93, 3.89, 9.31], [-2.77, 0.0, 11.15], [-0.93, 5.78, 11.45], [-0.92, 7.51, 11.67], [-0.92, 7.67, 13.34], [-2.77, 5.72, 13.93], [-2.77, 5.55, 15.6], [-2.77, 7.72, 15.82], [-0.92, 5.85, 16.13], [-2.77, 5.85, 17.95], [-0.92, 3.98, 18.26], [-0.92, 6.15, 18.48], [-0.92, 5.99, 20.15], [-2.77, 4.04, 20.74], [-2.74, 4.18, 22.4], [-2.76, 5.92, 22.67], [-0.94, 3.9, 23.02], [-2.72, 7.8, 25.03], [-0.93, 5.8, 25.33], [-0.88, 7.52, 25.49], [-0.73, 7.7, 27.27], [-10.14, 0.11, 7.11], [-10.14, 0.28, 8.77], [-10.14, 2.02, 8.98], [-8.3, 7.79, 9.31], [-10.14, 3.9, 11.15], [-8.3, 1.88, 11.45], [-8.3, 3.61, 11.67], [-8.3, 3.77, 13.34], [-10.14, 1.82, 13.93], [-10.14, 1.65, 15.6], [-10.14, 3.82, 15.82], [-8.3, 1.95, 16.13], [-10.14, 1.95, 17.95], [-8.3, 0.08, 18.26], [-8.3, 2.25, 18.48], [-8.3, 2.08, 20.15], [-10.14, 0.13, 20.74], [-10.16, 0.28, 22.39], [-10.18, 2.02, 22.67], [-8.32, 0.01, 22.96], [-10.16, 3.9, 24.93], [-8.3, 1.87, 25.06], [-8.26, 3.61, 25.26], [-7.98, 3.78, 26.91], [-10.14, 4.01, 7.11], [-10.14, 4.18, 8.77], [-10.14, 5.92, 8.98], [-8.3, 3.89, 9.31], [-10.14, 0.0, 11.15], [-8.3, 5.78, 11.45], [-8.3, 7.51, 11.67], [-8.3, 7.67, 13.34], [-10.14, 5.72, 13.93], [-10.14, 5.55, 15.6], [-10.14, 7.72, 15.82], [-8.3, 5.85, 16.13], [-10.14, 5.85, 17.95], [-8.3, 3.98, 18.26], [-8.3, 6.15, 18.48], [-8.3, 5.99, 20.15], [-10.14, 4.04, 20.74], [-10.16, 4.19, 22.39], [-10.17, 5.92, 22.67], [-8.33, 3.91, 22.95], [-10.18, 7.8, 24.95], [-8.3, 5.78, 25.08], [-8.22, 7.52, 25.24], [-7.93, 7.72, 26.88], [-0.82, 3.76, 50.37], [-0.85, 7.7, 50.49], [-1.81, 5.75, 49.57], [-1.88, 1.82, 49.71], [-10.74, 7.67, 48.38], [-3.71, 1.86, 48.27], [-9.27, 1.81, 48.23], [-5.11, 7.71, 48.3], [-2.35, 5.82, 46.33], [-2.34, 1.74, 46.3], [-0.96, 3.75, 46.3], [-0.87, 7.67, 46.3], [-3.64, 1.83, 44.3], [-9.25, 1.78, 44.3], [-10.64, 7.6, 44.3], [-5.09, 7.77, 44.27], [-2.29, 5.71, 42.37], [-0.94, 3.76, 42.35], [-0.94, 7.67, 42.34], [-2.29, 1.81, 42.32], [-10.62, 7.76, 40.43], [-5.11, 7.6, 40.4], [-3.72, 1.78, 40.4], [-9.17, 1.83, 40.4], [-0.87, 3.78, 38.4], [-0.96, 7.64, 38.4], [-2.34, 5.65, 38.4], [-2.32, 1.91, 38.37], [-10.58, 7.66, 36.48], [-3.7, 1.81, 36.46], [-9.24, 1.81, 36.45], [-5.06, 7.66, 36.43], [-2.32, 5.81, 34.53], [-2.34, 1.74, 34.5], [-0.96, 3.74, 34.5], [-0.87, 7.68, 34.5], [-3.77, 1.87, 32.61], [-9.16, 1.8, 32.46], [-10.51, 7.59, 32.57], [-5.15, 7.77, 32.42], [-2.31, 5.76, 30.76], [-1.05, 3.76, 30.76], [-0.96, 7.69, 30.76], [-2.36, 1.77, 30.74], [-10.66, 7.68, 28.82], [-4.66, 7.7, 28.86], [-3.31, 1.85, 28.62], [-9.43, 1.84, 28.63], [-6.35, 7.66, 50.37], [-6.38, 3.8, 50.49], [-7.34, 1.85, 49.57], [-7.41, 5.72, 49.71], [-5.21, 3.77, 48.38], [-9.24, 5.76, 48.27], [-3.74, 5.72, 48.23], [-10.64, 3.8, 48.3], [-7.88, 1.92, 46.33], [-7.87, 5.64, 46.3], [-6.49, 7.65, 46.3], [-6.4, 3.76, 46.3], [-9.17, 5.73, 44.3], [-3.72, 5.69, 44.3], [-5.11, 3.7, 44.3], [-10.62, 3.86, 44.27], [-7.82, 1.81, 42.37], [-6.47, 7.66, 42.35], [-6.47, 3.76, 42.34], [-7.82, 5.71, 42.32], [-5.09, 3.86, 40.43], [-10.64, 3.7, 40.4], [-9.25, 5.69, 40.4], [-3.64, 5.73, 40.4], [-6.4, 7.68, 38.4], [-6.49, 3.74, 38.4], [-7.87, 1.75, 38.4], [-7.85, 5.81, 38.37], [-5.05, 3.76, 36.48], [-9.23, 5.71, 36.46], [-3.71, 5.72, 36.45], [-10.59, 3.76, 36.43], [-7.85, 1.91, 34.53], [-7.87, 5.65, 34.5], [-6.49, 7.64, 34.5], [-6.4, 3.78, 34.5], [-9.08, 5.71, 32.47], [-3.83, 5.68, 32.57], [-5.31, 3.69, 32.35], [-10.56, 3.87, 32.5], [-7.82, 1.82, 30.36], [-6.46, 7.66, 30.43], [-6.44, 3.79, 30.27], [-7.87, 5.72, 30.34], [-4.59, 3.79, 28.71], [-10.73, 3.8, 28.85], [-9.42, 5.73, 28.55], [-3.32, 5.73, 28.66]], "relaxed_positions_A": [[-6.45, 0.11, 7.11], [-6.45, 0.28, 8.77], [-6.46, 2.02, 8.98], [-4.61, 7.79, 9.31], [-6.46, 3.9, 11.15], [-4.61, 1.88, 11.45], [-4.61, 3.61, 11.67], [-4.61, 3.77, 13.34], [-6.45, 1.82, 13.93], [-6.45, 1.65, 15.6], [-6.45, 3.82, 15.82], [-4.61, 1.95, 16.13], [-6.45, 1.95, 17.95], [-4.61, 0.08, 18.26], [-4.61, 2.25, 18.48], [-4.61, 2.08, 20.15], [-6.45, 0.13, 20.74], [-6.45, 0.32, 22.4], [-6.43, 2.05, 22.59], [-4.57, 0.04, 22.97], [-6.45, 3.88, 24.6], [-4.59, 1.91, 25.12], [-4.65, 3.66, 25.2], [-5.08, 3.85, 26.92], [-6.45, 4.01, 7.11], [-6.45, 4.18, 8.77], [-6.46, 5.92, 8.98], [-4.61, 3.89, 9.31], [-6.46, 0.0, 11.15], [-4.61, 5.78, 11.45], [-4.61, 7.51, 11.67], [-4.61, 7.67, 13.34], [-6.45, 5.72, 13.93], [-6.45, 5.55, 15.6], [-6.45, 7.72, 15.82], [-4.61, 5.85, 16.13], [-6.45, 5.85, 17.95], [-4.61, 3.98, 18.26], [-4.61, 6.15, 18.48], [-4.61, 5.99, 20.15], [-6.45, 4.04, 20.74], [-6.46, 4.22, 22.4], [-6.42, 5.95, 22.59], [-4.58, 3.92, 22.99], [-6.44, 7.78, 24.59], [-4.59, 5.78, 25.09], [-4.63, 7.54, 25.22], [-5.02, 7.71, 26.87], [-2.77, 0.11, 7.11], [-2.77, 0.28, 8.77], [-2.77, 2.02, 8.98], [-0.93, 7.79, 9.31], [-2.77, 3.9, 11.15], [-0.93, 1.88, 11.45], [-0.92, 3.61, 11.67], [-0.92, 3.77, 13.34], [-2.77, 1.82, 13.93], [-2.77, 1.65, 15.6], [-2.77, 3.82, 15.82], [-0.92, 1.95, 16.13], [-2.77, 1.95, 17.95], [-0.92, 0.08, 18.26], [-0.92, 2.25, 18.48], [-0.92, 2.08, 20.15], [-2.77, 0.13, 20.74], [-2.74, 0.3, 22.4], [-2.73, 2.04, 22.63], [-0.93, 7.81, 23.05], [-2.77, 3.9, 24.86], [-0.92, 1.88, 25.22], [-0.92, 3.64, 25.34], [-0.83, 3.82, 27.05], [-2.77, 4.01, 7.11], [-2.77, 4.18, 8.77], [-2.77, 5.92, 8.98], [-0.93, 3.89, 9.31], [-2.77, 0.0, 11.15], [-0.93, 5.78, 11.45], [-0.92, 7.51, 11.67], [-0.92, 7.67, 13.34], [-2.77, 5.72, 13.93], [-2.77, 5.55, 15.6], [-2.77, 7.72, 15.82], [-0.92, 5.85, 16.13], [-2.77, 5.85, 17.95], [-0.92, 3.98, 18.26], [-0.92, 6.15, 18.48], [-0.92, 5.99, 20.15], [-2.77, 4.04, 20.74], [-2.75, 4.2, 22.4], [-2.76, 5.94, 22.63], [-0.94, 3.93, 23.01], [-2.73, 7.8, 24.91], [-0.92, 5.83, 25.25], [-0.89, 7.57, 25.37], [-0.74, 7.74, 27.16], [-10.14, 0.11, 7.11], [-10.14, 0.28, 8.77], [-10.14, 2.02, 8.98], [-8.3, 7.79, 9.31], [-10.14, 3.9, 11.15], [-8.3, 1.88, 11.45], [-8.3, 3.61, 11.67], [-8.3, 3.77, 13.34], [-10.14, 1.82, 13.93], [-10.14, 1.65, 15.6], [-10.14, 3.82, 15.82], [-8.3, 1.95, 16.13], [-10.14, 1.95, 17.95], [-8.3, 0.08, 18.26], [-8.3, 2.25, 18.48], [-8.3, 2.08, 20.15], [-10.14, 0.13, 20.74], [-10.15, 0.29, 22.4], [-10.19, 2.03, 22.62], [-8.31, 0.04, 22.9], [-10.16, 3.89, 24.79], [-8.31, 1.89, 25.04], [-8.28, 3.67, 25.24], [-8.02, 3.79, 26.89], [-10.14, 4.01, 7.11], [-10.14, 4.18, 8.77], [-10.14, 5.92, 8.98], [-8.3, 3.89, 9.31], [-10.14, 0.0, 11.15], [-8.3, 5.78, 11.45], [-8.3, 7.51, 11.67], [-8.3, 7.67, 13.34], [-10.14, 5.72, 13.93], [-10.14, 5.55, 15.6], [-10.14, 7.72, 15.82], [-8.3, 5.85, 16.13], [-10.14, 5.85, 17.95], [-8.3, 3.98, 18.26], [-8.3, 6.15, 18.48], [-8.3, 5.99, 20.15], [-10.14, 4.04, 20.74], [-10.16, 4.2, 22.4], [-10.17, 5.94, 22.62], [-8.31, 3.94, 22.9], [-10.15, 7.79, 24.81], [-8.3, 5.79, 25.05], [-8.24, 7.57, 25.24], [-7.95, 7.71, 26.88], [-0.84, 3.78, 50.33], [-0.87, 7.72, 50.44], [-1.83, 5.77, 49.53], [-1.9, 1.83, 49.66], [-10.76, 7.69, 48.34], [-3.73, 1.88, 48.22], [-9.29, 1.83, 48.18], [-5.13, 7.72, 48.25], [-2.37, 5.84, 46.29], [-2.36, 1.76, 46.25], [-0.98, 3.77, 46.26], [-0.89, 7.69, 46.25], [-3.66, 1.85, 44.25], [-9.27, 1.8, 44.25], [-10.66, 7.62, 44.25], [-5.11, 7.78, 44.23], [-2.31, 5.73, 42.33], [-0.96, 3.78, 42.31], [-0.96, 7.69, 42.3], [-2.31, 1.83, 42.28], [-10.64, 7.78, 40.38], [-5.13, 7.62, 40.35], [-3.74, 1.8, 40.36], [-9.19, 1.84, 40.36], [-0.89, 3.8, 38.35], [-0.98, 7.66, 38.35], [-2.36, 5.67, 38.35], [-2.34, 1.93, 38.33], [-10.6, 7.68, 36.43], [-3.72, 1.83, 36.41], [-9.26, 1.83, 36.4], [-5.08, 7.68, 36.38], [-2.34, 5.83, 34.48], [-2.36, 1.76, 34.46], [-0.98, 3.76, 34.46], [-0.89, 7.7, 34.46], [-3.75, 1.89, 32.55], [-9.19, 1.81, 32.41], [-10.55, 7.63, 32.51], [-5.16, 7.79, 32.38], [-2.31, 5.75, 30.72], [-1.02, 3.78, 30.68], [-1.0, 7.71, 30.69], [-2.34, 1.83, 30.68], [-10.71, 7.7, 28.73], [-4.71, 7.71, 28.81], [-3.35, 1.85, 28.58], [-9.47, 1.86, 28.57], [-6.37, 7.68, 50.33], [-6.4, 3.82, 50.44], [-7.36, 1.87, 49.53], [-7.43, 5.74, 49.66], [-5.23, 3.79, 48.34], [-9.26, 5.78, 48.22], [-3.76, 5.74, 48.18], [-10.66, 3.82, 48.25], [-7.9, 1.94, 46.29], [-7.89, 5.66, 46.25], [-6.51, 7.67, 46.26], [-6.42, 3.78, 46.25], [-9.19, 5.75, 44.25], [-3.74, 5.71, 44.25], [-5.13, 3.72, 44.25], [-10.64, 3.88, 44.23], [-7.84, 1.83, 42.33], [-6.49, 7.68, 42.31], [-6.49, 3.78, 42.3], [-7.84, 5.73, 42.28], [-5.11, 3.88, 40.38], [-10.66, 3.72, 40.35], [-9.27, 5.71, 40.36], [-3.66, 5.75, 40.36], [-6.42, 7.7, 38.35], [-6.51, 3.76, 38.35], [-7.89, 1.77, 38.35], [-7.87, 5.83, 38.33], [-5.07, 3.78, 36.43], [-9.25, 5.73, 36.41], [-3.73, 5.74, 36.4], [-10.61, 3.78, 36.38], [-7.87, 1.93, 34.48], [-7.89, 5.67, 34.46], [-6.51, 7.66, 34.46], [-6.42, 3.8, 34.46], [-9.1, 5.75, 32.42], [-3.84, 5.69, 32.51], [-5.29, 3.72, 32.33], [-10.57, 3.89, 32.47], [-7.86, 1.83, 30.31], [-6.49, 7.68, 30.39], [-6.48, 3.82, 30.26], [-7.93, 5.76, 30.28], [-4.61, 3.81, 28.73], [-10.81, 3.8, 28.7], [-9.48, 5.74, 28.5], [-3.34, 5.76, 28.63]], "largest_force_eV_per_A": 0.043}, "notes_on_the_results": {"warnings": ["In r²SCAN's narrower gaps the two crystals' bands overlap, so charge that passes between them may make the offsets too small."]}, "run_times": ["structure search with the learned potential PET-MAD and D3 (240 atoms): 837 s on 16 vCPUs (AMD EPYC).", "r²SCAN+rVV10 potentials and edges of a bulk crystal in our DFT code, 2 runs (12 to 16 atoms): 6 to 21 s each on 16 vCPUs (AMD EPYC).", "HSE06 band edges of a bulk crystal in our DFT code, 2 runs (12 to 16 atoms): 13 to 28 s each on 16 vCPUs (AMD EPYC, Intel Xeon).", "r²SCAN+rVV10 relaxation of a slab in our DFT code, 4 runs (96 to 240 atoms): 187 to 3,894 s each on 16 vCPUs (Intel Xeon).", "r²SCAN+rVV10 single point of a slab in our DFT code, 3 runs (96 to 240 atoms): 101 to 687 s each on 16 vCPUs (Intel Xeon)."]}